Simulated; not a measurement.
{"series": "Adsorption of SiMe3Cl on bare oxides", "what_changes": "the oxide", "about": "These values are gathered from the members' own records, and the series may have further members that aren't given here. A pair of members is compared in the methods that have both. The methods disagree on it if two put it in opposite orders, each by more than any stated margin, and it's otherwise too close to tell if one is within that margin. Signs are counted likewise. A percentage is null where the mean size is within the margin. Agreement between methods doesn't show that they're right.", "quantities": [{"quantity": "adsorption energy, in eV", "methods_and_checks": ["Plane-wave PAW DFT, with one adsorbate in a periodic slab's cell. A learned potential proposed the poses, r²SCAN+rVV10 relaxed the best, and the other functionals took its lowest structure, which they relaxed again on metals and left as it was elsewhere, so another form may be lower in them. Each value is for the lowest structure found in which the adsorbate stays whole, counted from the clean slab and the free adsorbate, and is negative for binding. A member that reacted in every start, or in effect in its lowest structure, is missing. Reactions weren't searched for and no barrier was calculated, so a member with no remark on a lower product may be only metastable too. Members can also differ in their cell, as each one's coverage shows, and unlike surfaces in their slab's thickness and in how fully they're ended."], "members": [{"member": "bare MgO(100)", "note": "0.7 per nm²; Cl bonded to the surface's Mg at 2.82 Å; the search also met a lower product of a reaction, at -0.95 eV in r²SCAN+rVV10; its class is unchecked against measurements", "r²SCAN+rVV10": -0.5, "rev-vdW-DF2": -0.38, "RPBE-D3": -0.61, "HSE06-D3": -0.74, "ωB97M-V": -0.53}, {"member": "bare α-Al₂O₃(0001)", "note": "0.7 per nm²; Cl bonded to the surface's Al at 2.36 Å; the search also met a lower product of a reaction, at -2.12 eV in r²SCAN+rVV10; its class is unchecked against measurements", "r²SCAN+rVV10": -1.13, "rev-vdW-DF2": -1.01, "RPBE-D3": -1.07, "HSE06-D3": -1.31, "ωB97M-V": -1.15}, {"member": "bare α-quartz SiO₂(0001), closed by siloxane bridges", "note": "0.7 per nm²; no bond to the surface; its class is unchecked against measurements", "r²SCAN+rVV10": -0.34, "rev-vdW-DF2": -0.32, "RPBE-D3": -0.38, "HSE06-D3": -0.45, "ωB97M-V": -0.38}, {"member": "bare anatase TiO₂(101)", "note": "0.9 per nm²; Cl bonded to the surface's Ti at 2.78 Å; the search also met a lower product of a reaction, at -1.34 eV in r²SCAN+rVV10; its class is unchecked against measurements", "r²SCAN+rVV10": -0.75, "rev-vdW-DF2": -0.61, "RPBE-D3": -0.66, "HSE06-D3": -0.89, "ωB97M-V": -0.8}, {"member": "bare NiO(100)", "note": "0.7 per nm²; Cl bonded to the surface's Ni at 2.51 Å; its class is unchecked against measurements", "r²SCAN+rVV10": -0.79, "rev-vdW-DF2": -0.63, "RPBE-D3": -0.69, "HSE06-D3": -0.79}, {"member": "bare Cu₂O(111)", "note": "0.8 per nm²; Cl bonded to the surface's Cu at 2.21 Å; counted from another form of the clean slab, 0.11 eV below its first in r²SCAN+rVV10; the search also met a lower product of a reaction, at -2.09 eV in r²SCAN+rVV10; its class is unchecked against measurements", "r²SCAN+rVV10": -1.04, "rev-vdW-DF2": -0.88, "RPBE-D3": -1.02, "HSE06-D3": -1.26, "ωB97M-V": -1.17}, {"member": "bare wurtzite ZnO(10-10)", "note": "0.7 per nm²; Cl bonded to the surface's Zn at 2.49 Å; the search also met a lower product of a reaction, at -2.33 eV in r²SCAN+rVV10; its class is unchecked against measurements", "r²SCAN+rVV10": -0.96, "rev-vdW-DF2": -0.76, "RPBE-D3": -0.85, "HSE06-D3": -1.0, "ωB97M-V": -0.93}, {"member": "bare β-Ga₂O₃(010)", "note": "0.7 per nm²; Cl bonded to the surface's Ga at 2.44 Å; counted from a metastable form of the clean slab; the search also met a lower product of a reaction, at -2.89 eV in r²SCAN+rVV10; its class is unchecked against measurements", "r²SCAN+rVV10": -1.16, "rev-vdW-DF2": -0.93, "RPBE-D3": -0.82, "HSE06-D3": -1.19, "ωB97M-V": -1.16}, {"member": "bare bixbyite Y₂O₃(111)", "note": "0.5 per nm²; Cl bonded to the surface's Y at 3.10 Å; the search also met a lower product of a reaction, at -3.74 eV in r²SCAN+rVV10; its class is unchecked against measurements", "r²SCAN+rVV10": -1.08, "rev-vdW-DF2": -0.96, "RPBE-D3": -0.92, "HSE06-D3": -1.22, "ωB97M-V": -1.17}, {"member": "bare monoclinic ZrO₂(-111)", "note": "0.8 per nm²; Cl bonded to the surface's Zr at 2.99 Å; the search also met a lower product of a reaction, at -2.46 eV in r²SCAN+rVV10; its class is unchecked against measurements", "r²SCAN+rVV10": -0.84, "rev-vdW-DF2": -0.69, "RPBE-D3": -0.64, "HSE06-D3": -1.0, "ωB97M-V": -0.91}, {"member": "bare α-MoO₃(010)", "note": "0.8 per nm²; no bond to the surface; the search also met a lower product of a reaction, at -0.61 eV in r²SCAN+rVV10; its class is unchecked against measurements", "r²SCAN+rVV10": -0.35, "rev-vdW-DF2": -0.28, "RPBE-D3": -0.32, "HSE06-D3": -0.4, "ωB97M-V": -0.37}, {"member": "bare bixbyite In₂O₃(111)", "note": "0.6 per nm²; Cl partly bonded to the surface's In at 2.94 Å; the search also met a lower product of a reaction, at -2.99 eV in r²SCAN+rVV10; its class is unchecked against measurements", "r²SCAN+rVV10": -1.0, "rev-vdW-DF2": -0.84, "RPBE-D3": -0.83, "HSE06-D3": -1.06, "ωB97M-V": -1.04}, {"member": "bare rutile SnO₂(110)", "note": "0.8 per nm²; Cl bonded to the surface's Sn at 2.69 Å; the search also met a lower product of a reaction, at -2.69 eV in r²SCAN+rVV10; its class is unchecked against measurements", "r²SCAN+rVV10": -1.3, "rev-vdW-DF2": -1.05, "RPBE-D3": -0.92, "HSE06-D3": -1.4, "ωB97M-V": -1.4}, {"member": "bare hexagonal La₂O₃(0001)", "note": "0.8 per nm²; Cl bonded to the surface's La at 3.22 Å; the search also met a lower product of a reaction, at -2.32 eV in r²SCAN+rVV10; its class is unchecked against measurements", "r²SCAN+rVV10": -0.58, "rev-vdW-DF2": -0.45, "RPBE-D3": -0.42, "HSE06-D3": -0.79, "ωB97M-V": -0.63}, {"member": "bare monoclinic HfO₂(-111)", "note": "0.8 per nm²; Cl bonded to the surface's Hf at 2.95 Å; the search also met a lower product of a reaction, at -2.52 eV in r²SCAN+rVV10; its class is unchecked against measurements", "r²SCAN+rVV10": -0.87, "rev-vdW-DF2": -0.68, "RPBE-D3": -0.63, "HSE06-D3": -1.0, "ωB97M-V": -0.92}, {"member": "bare monoclinic WO₃(001)", "note": "0.9 per nm²; Cl bonded to the surface's W at 2.88 Å; its class is unchecked against measurements", "r²SCAN+rVV10": -0.8, "rev-vdW-DF2": -0.62, "RPBE-D3": -0.66, "HSE06-D3": -0.86, "ωB97M-V": -0.82}], "agreement": {"margin": 0.05, "all methods": {"on_each_member's_sign": {"agree": 16, "disagree": 0}, "on_each_pair's_order": {"agree": 86, "disagree": 7, "too_close_to_tell": 27}}, "rev-vdW-DF2 against r²SCAN+rVV10": {"on_each_member's_sign": {"agree": 16, "disagree": 0}, "on_each_pair's_order": {"agree": 104, "disagree": 0, "too_close_to_tell": 16}, "mean_difference": 0.15, "mean_absolute_difference_as_percent_of_the_mean_size": 17.8, "mean_absolute_difference_in_changes_between_members_as_percent_of_their_mean_size": 19.2}, "RPBE-D3 against r²SCAN+rVV10": {"on_each_member's_sign": {"agree": 16, "disagree": 0}, "on_each_pair's_order": {"agree": 90, "disagree": 6, "too_close_to_tell": 24}, "mean_difference": 0.128, "mean_absolute_difference_as_percent_of_the_mean_size": 17.4, "mean_absolute_difference_in_changes_between_members_as_percent_of_their_mean_size": 44.0}, "HSE06-D3 against r²SCAN+rVV10": {"on_each_member's_sign": {"agree": 16, "disagree": 0}, "on_each_pair's_order": {"agree": 100, "disagree": 1, "too_close_to_tell": 19}, "mean_difference": -0.117, "mean_absolute_difference_as_percent_of_the_mean_size": 13.9, "mean_absolute_difference_in_changes_between_members_as_percent_of_their_mean_size": 25.9}, "ωB97M-V against r²SCAN+rVV10": {"on_each_member's_sign": {"agree": 15, "disagree": 0}, "on_each_pair's_order": {"agree": 91, "disagree": 0, "too_close_to_tell": 14}, "mean_difference": -0.0453, "mean_absolute_difference_as_percent_of_the_mean_size": 5.8, "mean_absolute_difference_in_changes_between_members_as_percent_of_their_mean_size": 13.3}}}]}